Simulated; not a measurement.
{"property": "how strain changes a point defect's energies", "host": "diamond", "formula": "C", "defect": "B on a site of C paired with Sn on a site of C", "symbol": "B_C–Sn_C", "method": "Plane-wave PAW DFT, in a supercell of 256 sites with one k-point away from Γ, Gaussian smearing of 0.01 eV and no symmetry, at 0 K and without vibrations, dispersion or spin–orbit coupling. Each charge starts from its own lowest site, structure and spin, which a search of many sites, rebonded shapes and random moves had found in r²SCAN and HSE06, without strain and with an older build. HSE06 relaxed the atoms to 0.005 eV/Å without strain, and to 0.01 at each strain of the series. DD-r²SCAN and r²SCAN each moved the atoms again, without strain. Each method has its own lattice and elastic constants, and its cutoff's middle is 390 eV in HSE06, 450 eV in DD-r²SCAN and 450 eV in r²SCAN. DD-r²SCAN is a dielectric-dependent global hybrid on r²SCAN, whose 17.3% of exact exchange is the inverse of r²SCAN's optical permittivity. G₀W₀ gives only the slope of the host's gap, on r²SCAN's orbitals and lattice and among 6×6×6 k-points. Each relaxed cell was searched for lower electronic states, with an open shell's net spin held. A strained one starts from the unstrained structure and magnetic order, so another form may come lower under strain. Dipoles come from the stress less the perfect supercell's, averaged over the defect's own symmetry. Charged formation energies have Kumagai and Oba's correction, with r²SCAN's static permittivity and its slope in the strain. Their dipoles take the band edge's own slope, in place of the program's estimated offset.", "known_error": "Against measurements, and as a share of their mean size, HSE06 missed the volumes of 12 dopants in Si, Ge, GaAs and diamond by 20% on average, the pressure shifts of 16 levels in Si, Ge, GaAs and InP by 19%, and the traceless dipoles of 6 defects in Si and diamond by 26%, with every clear sign right. Most of those levels' shifts are largely the band's own. No other host was checked, and so no oxide or nitride.", "definitions": "Strain and stress are positive in tension. The conventional cell's a lies along x and its b in the plane of x and y, and tensors are listed as xx, yy, zz, yz, xz and xy. The elastic dipole is minus the formation energy's slope in the strain, with the atoms' chemical potentials fixed. The relaxation volume is that energy's slope in the pressure, where 1 Å³ is 6.24 meV/GPa. It's the crystal's change of volume at a fixed number of sites. An atom's listed neighbours are only its nearest, and may leave out bonds that are over about a tenth longer. A charged defect's values depend on where its electrons go, and have the Fermi level tied to the valence band's top unless they name the conduction band. Where a strain splits either edge, dipoles and slopes take its mean, while the series takes the highest valence state and the lowest conduction one. Under biaxial strain the crystal is a film on the named plane with a free face, and under uniaxial stress a bar along the named direction with free sides, both by linear elasticity. Slopes are for the printed orientation under each equivalent plane or direction. The series takes at each sign the one that lowers the energy most, as if the defect could turn. Each charge is oriented and turned by itself, so the difference of two charges' printed slopes needn't be a level's.", "notes": ["At the charge -1: In the search this pair lay above its separated parts at every Fermi level, so it isn't bound, and would last only while they can't move."], "host_crystal": {"space_group": "Fd-3m", "a_b_c_Å": {"HSE06": [3.545, 3.545, 3.545], "DD-r²SCAN": [3.546, 3.546, 3.546], "r²SCAN": [3.56, 3.56, 3.56]}, "volume_per_atom_Å3": {"HSE06": 5.57, "DD-r²SCAN": 5.57, "r²SCAN": 5.64}, "bulk_modulus_GPa": {"HSE06": 471, "DD-r²SCAN": 471, "r²SCAN": 451}, "elastic_constants_in_HSE06_GPa": {"C11": 1138, "C12": 137, "C44": 609}, "band_gap_eV": {"HSE06": 5.33, "DD-r²SCAN": 5.62, "r²SCAN": 4.36}, "gap_under_pressure_meV_per_GPa": {"HSE06": 5.3, "DD-r²SCAN": 5.4, "r²SCAN": 5.1, "G₀W₀": 6.2}, "dipole_to_add_per_unit_charge_for_the_conduction_band_in_HSE06_eV": [2.5, 2.5, 2.5, 0.0, 0.0, 0.0]}, "states": [{"charge": 1, "net_spin_μB": 0, "structure_in_HSE06": {"point_group_within_0.04_Å": "3m", "in_words": "One B has 3 C at 1.53 Å and 1 Sn at 2.02 Å, and lies 0.61 Å from a site of C, which in the perfect crystal has 4 neighbours at a mean 1.53 Å. One Sn has 3 C at 1.89 Å and 1 B at 2.02 Å, and lies on a site of C, which in the perfect crystal has 4 neighbours at a mean 1.53 Å. The host's other largest moves are C by 0.32 Å, C by 0.32 Å and C by 0.32 Å.", "nearest_atoms_Å": ["Sn 0.58 -0.58 -0.58", "B -0.58 0.58 0.58", "C -1.16 1.16 -0.72", "C -1.16 -0.72 1.16", "C 0.72 1.16 1.16", "C 1.71 0.45 -1.71", "C -0.45 -1.71 -1.71", "C 1.71 -1.71 0.45"]}, "Bader_charges_and_volumes_in_HSE06": "B +1.87 e and 2.0 Å³; Sn +1.79 e and 9.8 Å³", "elastic_dipole_eV": {"HSE06": [48.3, 48.3, 48.3, -7.1, 7.1, 7.1], "DD-r²SCAN": [49.0, 49.0, 49.0, -7.1, 7.1, 7.1], "r²SCAN": [48.2, 48.2, 48.2, -6.8, 6.8, 6.8]}, "relaxation_volume_Å3": {"HSE06": 16.4, "DD-r²SCAN": 16.7, "r²SCAN": 17.1}, "relaxation_volume_with_the_Fermi_level_at_the_conduction_band_Å3": {"HSE06": 17.3, "DD-r²SCAN": 17.5, "r²SCAN": 17.9}, "slopes_of_the_formation_energy": {"meV_per_%_of_biaxial_strain": {"(0 0 1), (0 1 0), (1 0 0)": {"HSE06": -850, "DD-r²SCAN": -871, "r²SCAN": -860}}, "meV_per_%_of_strain_under_uniaxial_stress": {"[1 1 0], [1 0 1], [0 1 -1]": {"HSE06": -492, "DD-r²SCAN": -503, "r²SCAN": -493}, "[1 -1 0], [1 0 -1], [0 1 1]": {"HSE06": -349, "DD-r²SCAN": -360, "r²SCAN": -356}}}}, {"charge": 0, "net_spin_μB": 1, "structure_in_HSE06": {"point_group_within_0.04_Å": "3m", "in_words": "One B has 3 C at 1.53 Å and 1 Sn at 1.94 Å, and lies 0.47 Å from a site of C, which in the perfect crystal has 4 neighbours at a mean 1.53 Å. One Sn has 3 C at 1.89 Å and 1 B at 1.94 Å, and lies on a site of C, which in the perfect crystal has 4 neighbours at a mean 1.53 Å. The host's other largest moves are C by 0.33 Å, C by 0.33 Å and C by 0.33 Å. The largest moments, in μB, are 0.22 on B and 0.21 on Sn.", "nearest_atoms_Å": ["Sn 0.56 -0.56 -0.56", "B -0.56 0.56 0.56", "C -1.24 1.24 -0.64", "C -1.24 -0.64 1.24", "C 0.64 1.24 1.24", "C 1.67 0.49 -1.67", "C -0.49 -1.67 -1.67", "C 1.67 -1.67 0.49"]}, "Bader_charges_and_volumes_in_HSE06": "B +1.58 e and 2.5 Å³; Sn +1.62 e and 10.1 Å³", "elastic_dipole_eV": {"HSE06": [50.8, 50.8, 50.8, -4.4, 4.4, 4.4], "DD-r²SCAN": [51.4, 51.4, 51.4, -4.5, 4.5, 4.5], "r²SCAN": [50.2, 50.2, 50.2, -4.3, 4.3, 4.3]}, "relaxation_volume_Å3": {"HSE06": 17.3, "DD-r²SCAN": 17.5, "r²SCAN": 17.8}, "slopes_of_the_formation_energy": {"meV_per_%_of_biaxial_strain": {"(0 0 1), (0 1 0), (1 0 0)": {"HSE06": -893, "DD-r²SCAN": -914, "r²SCAN": -897}}, "meV_per_%_of_strain_under_uniaxial_stress": {"[1 1 0], [1 0 1], [0 1 -1]": {"HSE06": -487, "DD-r²SCAN": -498, "r²SCAN": -486}, "[1 -1 0], [1 0 -1], [0 1 1]": {"HSE06": -397, "DD-r²SCAN": -407, "r²SCAN": -399}}}}, {"charge": -1, "net_spin_μB": 0, "structure_in_HSE06": {"point_group_within_0.04_Å": "3m", "in_words": "One Sn has 1 B at 1.88 Å and 3 C at 1.89 Å, and lies on a site of C, which in the perfect crystal has 4 neighbours at a mean 1.53 Å. One B has 3 C at 1.54 Å and 1 Sn at 1.88 Å, and lies 0.38 Å from a site of C, which in the perfect crystal has 4 neighbours at a mean 1.53 Å. The host's other largest moves are C by 0.34 Å, C by 0.34 Å and C by 0.34 Å.", "nearest_atoms_Å": ["Sn -0.54 0.54 -0.54", "B 0.54 -0.54 0.54", "C 1.29 -1.29 -0.57", "C -0.57 -1.29 1.29", "C 1.29 0.57 1.29", "C -1.65 -0.51 -1.65", "C 0.51 1.65 -1.65", "C -1.65 1.65 0.51"]}, "Bader_charges_and_volumes_in_HSE06": "Sn +1.40 e and 10.4 Å³; B +1.37 e and 2.8 Å³", "elastic_dipole_eV": {"HSE06": [53.0, 53.0, 53.0, -0.3, 0.3, -0.3], "DD-r²SCAN": [53.7, 53.7, 53.7, -0.3, 0.3, -0.3], "r²SCAN": [52.3, 52.3, 52.3, -0.3, 0.3, -0.3]}, "relaxation_volume_Å3": {"HSE06": 18.0, "DD-r²SCAN": 18.3, "r²SCAN": 18.6}, "relaxation_volume_with_the_Fermi_level_at_the_conduction_band_Å3": {"HSE06": 17.2, "DD-r²SCAN": 17.4, "r²SCAN": 17.8}, "slopes_of_the_formation_energy": {"meV_per_%_of_biaxial_strain": {"(0 0 1), (0 1 0), (1 0 0)": {"HSE06": -932, "DD-r²SCAN": -955, "r²SCAN": -934}}, "meV_per_%_of_strain_under_uniaxial_stress": {"[1 1 0], [1 0 -1], [0 1 1]": {"HSE06": -459, "DD-r²SCAN": -469, "r²SCAN": -458}, "[1 -1 0], [1 0 1], [0 1 -1]": {"HSE06": -464, "DD-r²SCAN": -476, "r²SCAN": -464}}}}], "levels": [{"transition": "(+1/0)", "above_the_valence_band_eV": {"HSE06": 1.28, "DD-r²SCAN": 1.34, "r²SCAN": 0.78}, "growth_of_its_distance_from_the_valence_band_meV_per_GPa": {"HSE06": 5, "DD-r²SCAN": 5, "r²SCAN": 5}, "growth_of_its_distance_from_the_conduction_band_meV_per_GPa": {"HSE06": 0, "DD-r²SCAN": 0, "r²SCAN": 1}}, {"transition": "(0/-1)", "above_the_valence_band_eV": {"HSE06": 2.47, "DD-r²SCAN": 2.64, "r²SCAN": 2.02}, "growth_of_its_distance_from_the_valence_band_meV_per_GPa": {"HSE06": 5, "DD-r²SCAN": 5, "r²SCAN": 5}, "growth_of_its_distance_from_the_conduction_band_meV_per_GPa": {"HSE06": 1, "DD-r²SCAN": 1, "r²SCAN": 0}}], "agreement_of_the_methods": "Each of the defect's volumes and slopes has 3 methods. Of the 16 that aren't close to zero, they agree on every sign, and their range is a median 3% of the largest size. They agree on the order of the charges' volumes.", "series_in_HSE06": {"hydrostatic_pressure": {"volume_change_%": [-1.5, 0.0, 1.5], "pressure_GPa": [7.27, 0.0, -6.85], "band_gap_eV": [5.365, 5.327, 5.29], "charge_+1": {"change_in_formation_energy_meV": [732, 0, -717], "the_same_at_the_conduction_band_meV": [770, 0, -754], "mean_distance_from_B_to_its_3_nearest_C_Å": [1.525, 1.532, 1.538], "mean_distance_from_Sn_to_its_3_nearest_C_Å": [1.888, 1.894, 1.9]}, "charge_0": {"change_in_formation_energy_meV": [770, 0, -753], "mean_distance_from_B_to_its_3_nearest_C_Å": [1.528, 1.535, 1.542], "mean_distance_from_Sn_to_its_3_nearest_C_Å": [1.881, 1.888, 1.894]}, "charge_-1": {"change_in_formation_energy_meV": [804, 0, -787], "mean_distance_from_Sn_to_its_1_nearest_B_Å": [1.868, 1.876, 1.883], "mean_distance_from_B_to_its_3_nearest_C_Å": [1.53, 1.538, 1.545]}, "(+1/0)_above_the_valence_band_eV": [1.321, 1.283, 1.247], "(0/-1)_above_the_valence_band_eV": [2.5, 2.466, 2.432]}, "biaxial_strain_on_(0 0 1)_unless_another_is_named": {"strain_%": [-2.0, -1.0, 0.0, 1.0, 2.0], "stress_GPa": [-26.75, -12.89, 0.0, 11.97, 23.08], "volume_change_per_unit_strain": 1.76, "band_gap_eV": [5.068, 5.2, 5.327, 4.951, 4.59], "rise_of_the_valence_top_beyond_its_mean_slope_meV": [146, 69, 0, 130, 254], "what_spin–orbit_coupling_would_add_to_that_rise_meV": [0, 0, 0, -5, -5], "charge_+1": {"change_in_formation_energy_meV": [1814, 912, 0, -726, -1467], "the_same_at_the_conduction_band_meV": [1555, 785, 0, -1102, -2204], "mean_distance_from_B_to_its_3_nearest_C_Å": [1.518, 1.525, 1.532, 1.539, 1.547], "mean_distance_from_Sn_to_its_3_nearest_C_Å": [1.88, 1.887, 1.894, 1.901, 1.909]}, "charge_0": {"change_in_formation_energy_meV": [1796, 896, 0, -890, -1774], "mean_distance_from_B_to_its_3_nearest_C_Å": [1.519, 1.527, 1.535, 1.543, 1.552], "mean_distance_from_Sn_to_its_3_nearest_C_Å": [1.872, 1.88, 1.888, 1.896, 1.904]}, "charge_-1": {"change_in_formation_energy_meV": [1754, 872, 0, -1054, -2086], "mean_distance_from_Sn_to_its_1_nearest_B_Å": [1.859, 1.867, 1.876, 1.885, 1.894], "mean_distance_from_B_to_its_3_nearest_C_Å": [1.521, 1.529, 1.538, 1.546, 1.555]}, "(+1/0)_above_the_valence_band_eV": [1.265, 1.267, 1.283, 1.119, 0.976], "(0/-1)_above_the_valence_band_eV": [2.424, 2.442, 2.466, 2.302, 2.154]}, "uniaxial_stress_along_[1 1 0]_unless_another_is_named": {"strain_%": [-1.0, 0.0, 1.0], "stress_GPa": [-12.67, 0.0, 11.93], "volume_change_per_unit_strain": 0.87, "band_gap_eV": [5.246, 5.327, 5.129], "rise_of_the_valence_top_beyond_its_mean_slope_meV": [52, 0, 63], "what_spin–orbit_coupling_would_add_to_that_rise_meV": [-4, 0, -4], "charge_+1": {"direction": ["[1 -1 0]", null, "[1 1 0]"], "change_in_formation_energy_meV": [387, 0, -426], "the_same_at_the_conduction_band_meV": [306, 0, -624], "mean_distance_from_B_to_its_3_nearest_C_Å": [1.531, 1.532, 1.538], "mean_distance_from_Sn_to_its_3_nearest_C_Å": [1.891, 1.894, 1.898]}, "charge_0": {"direction": ["[1 -1 0]", null, "[1 1 0]"], "change_in_formation_energy_meV": [393, 0, -484], "mean_distance_from_B_to_its_3_nearest_C_Å": [1.533, 1.535, 1.541], "mean_distance_from_Sn_to_its_3_nearest_C_Å": [1.884, 1.888, 1.892]}, "charge_-1": {"direction": ["[1 1 0]", null, "[1 -1 0]"], "change_in_formation_energy_meV": [408, 0, -525], "mean_distance_from_Sn_to_its_1_nearest_B_Å": [1.873, 1.876, 1.881], "mean_distance_from_B_to_its_3_nearest_C_Å": [1.531, 1.538, 1.54]}, "(+1/0)_above_the_valence_band_eV": [1.289, 1.283, 1.225], "(0/-1)_above_the_valence_band_eV": [2.48, 2.466, 2.425]}}, "run_times": ["HSE06 relaxation and search for lower states of the perfect supercell, in the DFT code (256 atoms): 571 s on 8 vCPUs (AMD EPYC).", "HSE06 relaxation and search for lower states, in the DFT code, 3 runs (256 atoms): 25 to 34 s each on one H100.", "HSE06 relaxations and searches for lower states under strain of the perfect supercell, in the DFT code, 2 runs (256 atoms): 35 to 40 s each on one H200.", "HSE06 relaxations and searches for lower states under strain of the perfect supercell, in the DFT code, 2 runs (256 atoms): 37 to 60 s each on one H100.", "HSE06 relaxations and searches for lower states under strain, in the DFT code, 3 runs (256 atoms): 137 to 191 s each on one H100.", "DD-r²SCAN relaxation and search for lower states of the perfect supercell, in the DFT code (256 atoms): 37 s on one H200.", "DD-r²SCAN relaxation and search for lower states, in the DFT code, 3 runs (256 atoms): 32 to 40 s each on one H100.", "r²SCAN relaxation and search for lower states of the perfect supercell, in the DFT code (256 atoms): 114 s on 8 vCPUs (AMD EPYC).", "r²SCAN relaxation and search for lower states, in the DFT code, 3 runs (256 atoms): 146 to 252 s each on 8 vCPUs (AMD EPYC 9755, Intel Xeon)."]}